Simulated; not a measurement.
{"property": "segregation of a dopant, solute or vacancy to a planar fault", "host": "Mo", "host_structure": "bcc", "fault": "top of the slip by 1/2[1 1 -1] on (1 1 2)", "guest": "Li on a site of Mo", "series": ["Guests on sites of Mo at the top of the slip by 1/2[1 1 -1] on (1 1 2) in bcc Mo"], "definition": "A segregation energy is that of the cell with the guest at a site, less that with it at the reference, 11.0 Å from the fault's middle. A negative one means that the fault binds the guest. The crystal has slipped by 0.43 of the vector, where its energy is highest, so a negative one lowers the barrier to slip.", "method": "r²SCAN, with plane waves and PAW, in a fixed periodic cell of 102 sites, in which the faults lie 22 Å apart and the guest 8.9 Å from its images. The learned potential PET-MAD, which knows no charge, relaxed 15 starts, with the guest or its neighbours pushed off each site. r²SCAN relaxed every atom, from each ideal site, keeping each start's symmetry, with each atomic plane's centre held sideways. The plane waves faded out smoothly about a cutoff of 450 eV, with Gaussian smearing of 0.2 eV, and energies are taken to zero width. It was relaxed on 4×4×1 k-points, and its energy is on 7×7×2. The DFT code's search for lower electronic states ran on each final structure, on the coarser mesh, and included magnetic ones. PBEsol and RPBE repeated the main sites as single points on r²SCAN's structures, at 300 and 300 eV. The structures were scaled by 0.993 for PBEsol and 1.008 for RPBE, which brings the pure host to that functional's own volume. There is no spin–orbit coupling, and no vibration or temperature. Neighbours are listed out to 3.33 Å, or to 1.22 times the nearest one's distance if that is more.", "known_errors": "These segregation energies haven't been checked against measurements. Wider or longer cells, or denser k-meshes, moved the energies of ten substitutional solutes in nonmagnetic elemental metals by 0.005 eV (5%) on average, and at most by 0.02. Larger cells weren't tried in compounds. A search with three times the starts and no symmetry changed one of 13 cases drawn at random, none of them an interstitial, by over 0.01 eV. That was Ni in TiN, by 0.06, which can leave its site in several directions. A metal's expansion is an estimate, corrected by the finer mesh's stress and a guessed stiffness, and can differ by 0.05 Å from its relaxed structure's.", "segregation_energy_on_the_site_nearest_the_fault's_middle_eV": {"r2SCAN": -0.554, "PBEsol": -0.459, "RPBE": -0.456}, "agreement": "The methods agree on the sign. They span 0.098, or 20% of their mean size.", "sites": [{"height_ang": -0.75, "segregation_energy_eV": {"r2SCAN": -0.554, "PBEsol": -0.459, "RPBE": -0.456}, "r2SCAN": {"without_the_guest": {"neighbours_ang": "2 Mo at 2.701, 3 Mo at 2.724, 2 Mo at 2.729, 1 Mo at 2.857, 3 Mo at 3.147", "bader_charge_e": -0.03}, "neighbours_ang": "1 Mo at 2.663, 2 Mo at 2.675, 2 Mo at 2.694, 1 Mo at 2.767, 1 Mo at 2.811, 1 Mo at 2.879, 1 Mo at 3.051, 2 Mo at 3.085", "move_off_the_site_ang": 0.06, "bader_charge_e": 0.82, "segregation_on_the_coarser_mesh_eV": -0.538}}, {"height_ang": -2.03, "segregation_energy_eV": {"r2SCAN": -0.219, "PBEsol": -0.144, "RPBE": -0.153}, "r2SCAN": {"without_the_guest": {"neighbours_ang": "1 Mo at 2.715, 4 Mo at 2.727, 2 Mo at 2.730, 1 Mo at 2.857, 1 Mo at 3.139, 4 Mo at 3.150", "bader_charge_e": 0.02}, "neighbours_ang": "2 Mo at 2.729, 2 Mo at 2.739, 2 Mo at 2.770, 1 Mo at 2.773, 1 Mo at 2.789, 1 Mo at 3.101, 3 Mo at 3.114, 1 Mo at 3.120", "move_off_the_site_ang": 0.01, "bader_charge_e": 0.82, "segregation_on_the_coarser_mesh_eV": -0.21}}, {"height_ang": -3.32, "segregation_energy_eV": {"r2SCAN": 0.058}, "r2SCAN": {"without_the_guest": {"neighbours_ang": "1 Mo at 2.715, 3 Mo at 2.722, 4 Mo at 2.730, 1 Mo at 3.139, 3 Mo at 3.145, 2 Mo at 3.152", "bader_charge_e": 0.01}, "neighbours_ang": "1 Mo at 2.716, 2 Mo at 2.736, 1 Mo at 2.740, 4 Mo at 2.752, 1 Mo at 3.084, 1 Mo at 3.091, 2 Mo at 3.104, 2 Mo at 3.123", "move_off_the_site_ang": 0.02, "bader_charge_e": 0.83, "segregation_on_the_coarser_mesh_eV": 0.061}}, {"height_ang": -9.74, "segregation_energy_eV": {"r2SCAN": -0.014}, "r2SCAN": {"without_the_guest": {"neighbours_ang": "7 Mo at 2.728, 1 Mo at 2.732, 5 Mo at 3.150, 1 Mo at 3.154", "bader_charge_e": 0.0}, "neighbours_ang": "2 Mo at 2.741, 5 Mo at 2.749, 1 Mo at 2.752, 4 Mo at 3.111, 2 Mo at 3.115", "move_off_the_site_ang": 0.0, "bader_charge_e": 0.83, "segregation_on_the_coarser_mesh_eV": -0.04}}, {"height_ang": -11.03, "role": "the reference", "stands_at_eV": 0.0, "r2SCAN": {"without_the_guest": {"neighbours_ang": "8 Mo at 2.729, 6 Mo at 3.150", "bader_charge_e": 0.0}, "neighbours_ang": "2 Mo at 2.740, 6 Mo at 2.750, 6 Mo at 3.112", "move_off_the_site_ang": 0.0, "bader_charge_e": 0.83}}], "relaxation_volume_at_the_reference_from_the_cell's_pressure_r2SCAN_ang3": -2.7, "clean_fault_r2SCAN": {"energy_mJ_per_m2": 1591, "expansion_along_the_normal_ang": 0.18, "volume_for_each_site_ang3": 15.77}, "perfect_crystal_r2SCAN": {"space_group": "Im-3m (229)", "unstrained_cell_to_which_the_indices_refer": {"a_ang": 3.151, "b_ang": 3.151, "c_ang": 3.151, "alpha": 90.0, "beta": 90.0, "gamma": 90.0}, "bulk_modulus_at_fixed_shape_and_sites_GPa": 272}, "structures_r2SCAN": {"about": "The atoms are those nearest the guest, in Å from it, with z along the fault's normal.", "cell_ang": [[0.0, -8.912, 0.0], [8.186, 4.456, 0.0], [0.646, -2.228, 22.051]], "at_a_height_of_-0.75_ang": ["Li 0.000 0.000 0.000", "Mo 0.925 -0.001 -2.497", "Mo -0.255 2.189 1.516", "Mo -0.267 -2.192 1.513", "Mo -0.886 2.249 -1.189", "Mo -0.883 -2.249 -1.190", "Mo -2.767 -0.005 0.045", "Mo 2.811 0.003 0.037", "Mo 0.650 0.000 2.805", "Mo -1.783 0.000 -2.476", "Mo 1.817 2.192 -1.189", "Mo 1.815 -2.194 -1.191", "Mo -2.069 0.000 2.850", "Mo 2.471 -2.253 1.573", "Mo 2.474 2.253 1.575", "Mo -2.955 2.209 1.552", "Mo -2.956 -2.211 1.555", "Mo 0.015 2.231 -3.768", "Mo 0.013 -2.233 -3.768", "Mo 3.375 -0.002 2.813", "Mo -3.612 2.222 -1.221", "Mo -3.612 -2.224 -1.224", "Mo 3.655 -0.001 -2.503", "Mo 0.042 4.455 0.059", "Mo -1.155 2.228 4.116", "Mo -1.155 -2.230 4.118", "Mo 1.568 -2.226 4.121", "Mo 1.569 2.225 4.122"], "at_the_reference": ["Li 0.000 0.000 0.000", "Mo 0.906 0.001 -2.586", "Mo -0.906 -0.001 2.586", "Mo 0.909 2.252 1.288", "Mo -0.909 -2.252 -1.288", "Mo 0.910 -2.253 1.289", "Mo 2.751 0.000 0.002", "Mo -0.910 2.253 -1.289", "Mo -2.751 0.000 -0.002", "Mo 1.800 0.000 2.536", "Mo -1.800 0.000 -2.536", "Mo 1.807 -2.196 -1.266", "Mo -1.807 2.196 1.266", "Mo 1.809 2.195 -1.266", "Mo -1.809 -2.195 1.266", "Mo 3.627 -2.226 1.288", "Mo -3.627 2.226 -1.288", "Mo 3.627 2.226 1.289", "Mo -3.627 -2.226 -1.289", "Mo -0.001 -2.234 -3.852", "Mo -3.640 0.000 2.565", "Mo 3.640 0.000 -2.565", "Mo 0.001 2.234 3.852", "Mo 0.000 2.234 -3.853", "Mo 0.000 -2.234 3.853", "Mo 0.000 -4.456 0.000"]}, "run_times": ["r²SCAN relaxation of the perfect crystal, in the DFT code (1 atoms): 13 s on 8 vCPUs (AMD EPYC).", "r²SCAN single points of the perfect crystal, in the DFT code, in which at least one calculation stopped for want of memory (17 atoms): 650 s on 8 vCPUs (AMD EPYC).", "r²SCAN relaxations and single points along a slip, in the DFT code, 2 runs (17 atoms): 301 to 2,166 s each on 16 vCPUs (AMD EPYC).", "a search of a guest's sites and forms on the learned potential PET-MAD (102 atoms): 39 s on 16 vCPUs (AMD EPYC).", "r²SCAN runs of the wide cell without a guest, in the DFT code, 2 runs (102 atoms): 172 to 820 s each on 16 vCPUs (AMD EPYC, Intel Xeon).", "r²SCAN relaxation and single point of a guest at one site, in the DFT code, 5 runs (102 atoms): 1,313 to 3,375 s each on 16 vCPUs (AMD EPYC, AMD EPYC 9755, Intel Xeon 6975P-C, Intel Xeon Platinum 8488C).", "PBEsol search for the perfect crystal's volume, in the DFT code (1 atoms): 5 s on 8 vCPUs (AMD EPYC).", "PBEsol single points on r²SCAN's structures, in the DFT code, 3 runs (102 atoms): 635 to 1,255 s each on 16 vCPUs (Intel Xeon).", "RPBE search for the perfect crystal's volume, in the DFT code (1 atoms): 6 s on 8 vCPUs (AMD EPYC).", "RPBE single points on r²SCAN's structures, in the DFT code, 3 runs (102 atoms): 352 to 937 s each on 16 vCPUs (AMD EPYC, Intel Xeon)."]}